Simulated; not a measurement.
{"material": "amorphous Ge₁₈Se₄₅.₉Te₃₆.₁", "family": "chalcogenide glasses", "design": {"Ge": 18, "As": 0, "Sb": 0, "Si": 0, "Ga": 0, "chalcogens": {"Se": 56, "Te": 44}}, "nominal_atomic_percent": {"Ge": 18, "Se": 45.92, "Te": 36.08}, "method": "One small cell of this glass, which a learned potential quenched from the melt. r²SCAN-D3 in the DFT code relaxed the atoms without spin, in a cell whose volume the potential had set, and HSE06 was run on the result. A gap lies between a cell's highest filled and lowest empty levels at Γ. The gap without tail states leaves about four orbitals per hundred atoms out of each band. The formation energy is from the elements' crystals, with no correction. The quench is many orders of magnitude faster than any real melt's, and the glass has no hydrogen or pores, so a deposited film may be denser or lighter. This composition may crystallise or unmix when it is really melted. In tests r²SCAN-D3 lowered the potential's resting cells by 20 to 75 meV/atom, so the potential's structures are approximate.", "check_against_measurements": "None of these values has been checked against measurements.", "atoms_in_the_cell": {"Ge": 14, "Se": 37, "Te": 29}, "shows_crystalline_order": false, "formation_energy_ev_per_atom": -0.046, "r2scan_gap_ev": 0.901, "r2scan_gap_without_tail_states_ev": 1.205, "hse06_gap_ev": 1.306, "hse06_gap_without_tail_states_ev": 1.666, "relaxation": {"converged": true, "steps": 20, "energy_change_ev": -3.553, "largest_force_left_ev_per_angstrom": 0.042}, "structure_from_the_learned_potential": {"cubic_cell_side_angstrom": 13.963, "positions_angstrom": {"Ge": [[8.603, 1.085, 9.361], [2.581, 3.394, 11.816], [0.71, 6.263, 12.63], [10.485, 12.971, 13.019], [13.582, 1.149, 5.504], [13.195, 4.254, 5.793], [6.386, 1.26, 7.201], [9.354, 9.719, 6.868], [3.035, 0.236, 5.737], [3.494, 7.84, 0.438], [4.581, 6.478, 3.005], [4.438, 3.713, 4.854], [9.729, 11.781, 9.726], [10.854, 9.137, 3.712]], "Se": [[10.432, 5.131, 13.865], [8.162, 7.707, 6.427], [4.395, 2.5, 2.799], [8.077, 7.344, 11.037], [6.517, 13.863, 9.153], [1.778, 2.862, 0.027], [12.418, 13.956, 3.772], [1.125, 8.016, 0.229], [0.961, 13.608, 6.776], [4.85, 2.632, 11.797], [8.648, 12.073, 11.821], [0.865, 2.963, 4.587], [2.451, 9.988, 6.787], [9.349, 8.041, 2.224], [0.695, 9.646, 8.345], [8.25, 2.675, 7.623], [6.867, 6.052, 3.544], [7.997, 10.904, 8.379], [10.032, 12.744, 1.408], [6.701, 4.404, 5.218], [2.658, 5.731, 11.386], [7.826, 2.472, 1.277], [9.755, 10.922, 4.845], [4.198, 5.605, 0.818], [4.585, 12.394, 5.896], [4.254, 8.777, 2.505], [11.466, 9.199, 7.84], [11.475, 10.22, 10.025], [12.124, 2.423, 6.898], [12.525, 11.815, 12.56], [1.2, 2.366, 10.186], [10.576, 13.811, 8.845], [10.943, 1.305, 12.541], [13.068, 7.194, 11.107], [11.711, 7.595, 5.328], [12.6, 9.903, 2.284], [3.15, 5.714, 4.738]], "Te": [[3.921, 2.409, 7.122], [4.048, 0.215, 12.312], [7.842, 11.452, 1.381], [4.029, 11.338, 9.642], [5.864, 8.797, 6.218], [6.098, 13.55, 1.052], [7.933, 4.923, 0.476], [11.025, 7.597, 0.343], [2.495, 0.013, 10.004], [5.034, 8.332, 8.808], [2.294, 11.564, 13.778], [1.414, 8.742, 4.815], [8.654, 2.094, 11.76], [11.71, 5.412, 3.968], [0.075, 13.181, 0.156], [13.577, 4.2, 13.814], [1.8, 10.107, 10.641], [6.601, 13.782, 5.033], [13.933, 11.034, 4.124], [8.978, 2.086, 3.513], [0.483, 5.873, 7.423], [6.612, 5.205, 11.009], [2.548, 0.702, 3.103], [12.896, 5.158, 9.586], [7.276, 8.308, 13.26], [11.585, 2.143, 2.596], [4.75, 9.088, 12.488], [5.283, 5.553, 8.634], [3.888, 12.157, 2.149]]}}, "structure_relaxed_by_dft": {"cubic_cell_side_angstrom": 13.963, "positions_angstrom": {"Ge": [[8.869, 1.111, 9.315], [2.516, 3.229, 11.66], [0.742, 6.158, 12.994], [10.139, 12.905, 13.184], [13.647, 1.554, 5.574], [13.08, 4.58, 6.137], [6.561, 1.065, 7.238], [9.361, 9.78, 6.94], [3.127, 0.388, 5.454], [3.827, 7.609, 0.38], [5.006, 6.309, 2.962], [4.818, 3.909, 5.24], [9.609, 11.694, 9.853], [10.896, 9.415, 3.801]], "Se": [[10.304, 5.232, 0.528], [8.179, 8.021, 5.882], [5.208, 2.727, 3.195], [8.257, 6.995, 10.729], [6.658, 0.158, 9.419], [1.671, 2.446, 13.784], [12.541, 0.449, 3.772], [1.444, 7.86, 0.572], [1.034, 13.718, 6.378], [4.795, 2.556, 11.795], [8.35, 12.204, 11.81], [0.835, 3.49, 4.851], [2.284, 9.959, 6.574], [9.191, 8.48, 2.384], [0.46, 10.323, 8.072], [8.514, 2.404, 7.314], [7.175, 5.399, 3.499], [7.914, 10.957, 8.373], [9.286, 12.815, 1.476], [6.847, 4.93, 5.839], [2.579, 5.623, 11.606], [8.055, 2.471, 0.911], [10.184, 11.209, 5.173], [4.405, 5.33, 0.851], [4.443, 12.373, 5.661], [4.807, 8.592, 2.369], [11.039, 8.727, 8.225], [11.297, 10.092, 10.236], [12.215, 2.586, 7.176], [12.019, 11.443, 12.872], [1.319, 2.296, 9.904], [10.703, 13.604, 8.985], [11.102, 1.06, 12.665], [12.929, 7.107, 11.619], [11.71, 7.916, 5.468], [12.48, 10.174, 2.197], [3.389, 5.727, 4.638]], "Te": [[4.074, 2.244, 7.182], [3.954, 0.117, 12.159], [7.314, 11.235, 1.467], [4.053, 11.172, 9.488], [5.743, 8.721, 6.05], [5.403, 13.316, 1.326], [7.694, 4.982, 0.391], [10.578, 7.733, 0.338], [2.732, 13.866, 9.652], [5.048, 8.055, 8.654], [2.005, 11.499, 13.231], [1.498, 8.501, 4.674], [9.248, 2.487, 11.515], [11.369, 5.567, 4.405], [13.87, 13.276, 12.837], [13.597, 3.976, 13.901], [1.759, 9.826, 10.204], [6.646, 13.524, 5.13], [0.308, 10.871, 3.802], [8.79, 2.353, 3.367], [0.271, 6.141, 7.874], [6.962, 4.821, 10.771], [2.967, 1.528, 3.107], [12.899, 5.094, 10.071], [7.476, 8.252, 12.841], [11.488, 2.564, 2.812], [4.785, 8.834, 12.26], [4.882, 5.328, 8.871], [3.123, 11.849, 1.822]]}}, "run_times": ["a learned potential's quench at 0.5 K/ps in LAMMPS, 4 melts to a run, 4 runs (399 to 401 atoms): 6,477 to 6,506 s each on 4 vCPUs (AMD EPYC).", "a learned potential's quench of 6 small cells in LAMMPS (80 atoms): 208 s on 4 vCPUs (AMD EPYC).", "r²SCAN-D3 relaxation, 6 runs (80 to 81 atoms): 347 to 676 s each on 16 vCPUs (Intel Xeon).", "r²SCAN-D3 single point, 6 runs (80 to 81 atoms): 27 to 62 s each on 16 vCPUs (Intel Xeon).", "HSE06 single point, 6 runs (80 to 81 atoms): 268 to 485 s each on 16 vCPUs (AMD EPYC, Intel Xeon)."]}